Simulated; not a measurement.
{"step": "N2* → 2 N*", "face": "η₂-CuAl(001)", "method": "r²SCAN+rVV10 single points in two plane-wave PAW programs, our DFT code and VASP 6.6.1 (at 600 eV, mostly on its GW or hard potentials, with real-space projectors and from a rough start in RPBE), on a saddle and the minima on its two sides, as rev-vdW-DF2 made them from a learned potential's path. They share the slab of 115 atoms, the k-mesh and the smearing. Both values are without spin, so that they can be compared. rev-vdW-DF2 found no moment at the saddle, though r²SCAN may have a lower, magnetic state. The minima needn't be the lowest states of the reactants and products, and a star marks what is adsorbed. This tests the programs, and says nothing of the functional's own error.", "bonded": {"before": "N to 1 Al and 1 Cu; N to 2 Al", "top": "N to 2 Al and 2 Cu; N to 2 Al", "after": "N to 3 Al and 2 Cu (×2)"}, "top_above_the_minimum_before_it_eV": {"our DFT code": 1.075, "VASP": 1.071, "difference": "0.004 eV, 0.4% of their mean size"}, "top_above_the_minimum_after_it_eV": {"our DFT code": 2.247, "VASP": 2.257, "difference": "0.010 eV, 0.4% of their mean size"}, "run_times": ["r²SCAN+rVV10 single point on a slab in our DFT code, with a search for lower electronic states, 3 runs (117 atoms): 231 to 998 s each on 16 vCPUs (AMD EPYC, Intel Xeon)."]}